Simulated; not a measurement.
{"material": "R-3m RbErO₂(0001) on Fm-3m CaO(100)", "family": "junctions of semiconductors and insulators", "design": {"substrate": "CaO", "film": "RbErO2", "fit": 1}, "method": "One abrupt interface between two stoichiometric slabs in vacuum, at 0 K, with the film strained to the substrate. Indices are on the axes of each space group's standard setting. Each crystal was relaxed beforehand in r²SCAN+rVV10 in VASP. The learned potential PET-MAD ranked its faces and endings, and with D3 chose the arrangement, and but for magnetic metals and some other magnets set the film's thinning and inner displacements and each slab's far face, which DFT holds as they are. r²SCAN+rVV10 in our DFT code (PAW, 480 eV, dipole correction) relaxed up to 6 Å on each side of the interface, and the same atoms of each slab alone, for up to three pairs of endings. The values are those of the pair with the highest work of separation less the cost of its two cuts, which is the potential's less what the bare slabs gain in DFT. Band edges are those of the unstrained bulk crystals in HSE06, plus any spin–orbit shift from r²SCAN in VASP, lined up by the atoms' potentials in each slab's middle, and followed to the interface along any field there.", "check_against_measurements": {"summary": "The valence offsets were compared with published measurements on 103 pairs, whatever face was measured, and the conduction offsets on 40, many of them derived from measured gaps. They were 0.91 and 0.93 eV off (root mean square). Half of the valence offsets were within 0.38 eV, but 19 missed by over 1 eV, and the worst by 3.9 eV. Sorted afterwards, those with a face that is said to be made neutral by a partly filled plane, or with a warning of a field, did no better than predicting no change, and those with a gap of over 6 eV were about 1.2 eV off. The work and the dipole are unchecked. About a fifth of the library was added after this comparison: most of its magnets, ordered alloys and semimetals, every crystal of over 24 atoms, and those with Pr, Nd or a noble gas.", "properties": {"valence offset": {"bar": "missed, with a mean error in a change of 0.92 eV, against a bar of 0.35 and 1.76 for predicting no change", "least_change_taken_as_resolved": "0.95 eV"}, "conduction offset": {"bar": "missed, with a mean error in a change of 0.70 eV, against a bar of 0.35 and 1.42 for predicting no change", "least_change_taken_as_resolved": "0.95 eV"}}}, "known_limit": "Where our DFT code holds a lanthanide's 4f shell in the core, it uses pslibrary's PAW files with an added f projector. That projector was set by agreement with VASP, so a repeat in VASP isn't wholly independent. Our DFT code often warns that a k-mesh, which is shifted off Γ, lacks the crystal's symmetry. For 107 bulk crystals with that warning, the HSE06 gaps were within 0.1 eV of VASP's. Its effect on the slabs is untested.", "warnings": ["The 4f electrons of Er are held in the core, as for a trivalent atom, by pslibrary's PAW files with an added f projector that was set by agreement with VASP.", "Nothing tests how far the two crystals would react in time, or whether this interface could be grown. Other faces, endings or oxygen contents can give very different values."], "caution": "Some of these results are doubtful; see the notes after them.", "substrate": {"formula": "CaO", "space_group": "Fm-3m", "lattice_lengths_A": [4.793, 4.793, 4.793], "face": "(100)", "cells_in_the_ending": 1, "outer_planes_before_relaxing": "CaO, CaO at 2.4 Å", "on_the_relaxed_bare_face": "each element's outermost atom lies at a depth of 0.0 Å for Ca and 0.0 Å for O", "hse06_gap_eV": 5.31, "r2scan_rvv10_gap_without_spin_orbit_coupling_eV": 4.16, "spin_orbit_coupling_included": false, "bare_ionisation_energy_eV": 5.2, "bare_electron_affinity_eV": -0.12}, "film": {"formula": "RbErO2", "space_group": "R-3m", "lattice_lengths_A": [3.425, 3.425, 19.4], "face": "(0001)", "cells_in_the_ending": 2, "outer_planes_before_relaxing": "Rb, O₂ at 2.1 Å", "on_the_relaxed_bare_face": "each element's outermost atom lies at a depth of 0.0 Å for Rb, 1.8 Å for O and 2.9 Å for Er", "note": "The lattice lengths are the unstrained crystal's, and the bare levels the strained film's.", "hse06_gap_eV": 5.09, "r2scan_rvv10_gap_without_spin_orbit_coupling_eV": 4.09, "spin_orbit_coupling_included": true, "bare_ionisation_energy_eV": 2.03, "bare_electron_affinity_eV": -3.06}, "fit": "6 cells of RbErO₂(0001) on 5 of CaO(100), with [11-20] along [011], in 57.4 Å² and 152 atoms; the film is strained by −1.0% and −4.8% in the plane and +1.6% along its normal", "values": {"valence_offset_eV": 2.95, "conduction_offset_eV": 2.73, "work_of_separation_J_per_m2": 0.17, "shortest_distance_across_A": 3.57, "interface_dipole_eV": -0.21, "alignment": "staggered (type II), with the lower conduction edge in CaO and the higher valence edge in RbErO₂"}, "standard_errors": {}, "definitions": {"valence_offset_eV": "The film's valence edge less the substrate's.", "conduction_offset_eV": "The film's conduction edge less the substrate's.", "work_of_separation_J_per_m2": "The energy to part the interface into two relaxed slabs, with the film still strained.", "shortest_distance_across_A": "The shortest distance between an atom of the substrate and one of the film.", "interface_dipole_eV": "How far joining raises the film's levels against the substrate's, from where a common vacuum level puts them."}, "search": ["the learned potential PET-MAD, with D3's dispersion, relaxed 32 placings, and has a work of separation of 0.24 J/m² for this one", "CaO ends, before relaxing and in one cell of its face, in CaO, CaO at 2.4 Å", "RbErO₂(0001) is made neutral by a partly filled outer plane, and ends, before relaxing and in 2 cells of its face, in Rb, O₂ at 2.1 Å", "the potential has no spin, and was given Y in place of Er"], "other_endings": [], "bonding": "shortest distance across 3.57 Å (Rb–Ca, the film's atom first); contacts within 1.17 times their covalent radii and 0.7 Å of both atoms' shortest: Rb–Ca 7.0 per nm² at 3.57–3.90 Å", "structure": {"cell_A": [[3.389, 0.0, 0.0], [0.0, 16.946, 0.0], [0.0, 0.0, 53.76]], "symbols": "Ca O Ca O Ca O Ca O Ca O Ca O Ca O Ca O Ca O Ca O Ca O Ca O Ca O Ca O Ca O Ca O Ca O Ca O Ca O Ca O Ca O Ca O Ca O Ca O Ca O Ca O Ca O Ca O Ca O Ca O Ca O Ca O Ca O Ca O Ca O Ca O Ca O Ca O Ca O Ca O Rb O O Er Er O O Rb Rb O O Er Er O O Rb Rb O O Er Er O O Rb Rb O O Er Er O O Rb Rb O O Er Er O O Rb Rb O O Er Er O O Rb Rb O O Er Er O O Rb Rb O O Er Er O O Rb Rb O O Er Er O O Rb", "substrate_atoms": 80, "positions_from_the_learned_potential_A": [[1.7, 1.69, 7.15], [3.39, 16.94, 7.18], [0.0, 16.94, 9.51], [1.69, 1.69, 9.52], [1.69, 1.69, 11.9], [0.0, -0.0, 11.9], [0.0, -0.0, 14.3], [1.69, 1.69, 14.3], [1.69, 1.69, 16.7], [0.0, -0.0, 16.7], [0.0, -0.0, 19.09], [1.69, 1.69, 19.09], [1.7, 1.69, 21.49], [0.0, 0.01, 21.52], [0.0, 16.93, 23.85], [1.7, 1.7, 23.9], [1.7, 5.08, 7.15], [3.39, 3.39, 7.18], [0.0, 3.39, 9.51], [1.69, 5.08, 9.52], [1.69, 5.08, 11.9], [0.0, 3.39, 11.9], [0.0, 3.39, 14.3], [1.69, 5.08, 14.3], [1.69, 5.08, 16.7], [0.0, 3.39, 16.7], [0.0, 3.39, 19.09], [1.69, 5.08, 19.09], [1.69, 5.08, 21.46], [0.0, 3.39, 21.51], [0.0, 3.41, 23.84], [1.7, 5.09, 23.82], [1.7, 8.47, 7.15], [3.39, 6.78, 7.18], [0.0, 6.78, 9.51], [1.69, 8.47, 9.52], [1.69, 8.47, 11.9], [0.0, 6.78, 11.9], [0.0, 6.78, 14.3], [1.69, 8.47, 14.3], [1.69, 8.47, 16.7], [0.0, 6.78, 16.7], [0.0, 6.78, 19.09], [1.69, 8.47, 19.09], [1.69, 8.48, 21.48], [0.0, 6.78, 21.49], [0.0, 6.76, 23.8], [1.7, 8.46, 23.87], [1.7, 11.86, 7.15], [3.39, 10.16, 7.18], [0.0, 10.17, 9.51], [1.69, 11.86, 9.52], [1.69, 11.86, 11.9], [0.0, 10.17, 11.9], [0.0, 10.17, 14.3], [1.69, 11.86, 14.3], [1.69, 11.86, 16.7], [0.0, 10.17, 16.7], [0.0, 10.17, 19.09], [1.69, 11.86, 19.09], [1.7, 11.86, 21.47], [0.0, 10.17, 21.52], [0.0, 10.17, 23.86], [1.7, 11.88, 23.86], [1.7, 15.25, 7.15], [3.39, 13.55, 7.18], [0.0, 13.56, 9.51], [1.69, 15.25, 9.52], [1.69, 15.25, 11.9], [0.0, 13.56, 11.9], [0.0, 13.56, 14.3], [1.69, 15.25, 14.3], [1.69, 15.25, 16.7], [0.0, 13.56, 16.7], [-0.0, 13.56, 19.09], [1.69, 15.25, 19.09], [1.7, 15.26, 21.46], [0.0, 13.56, 21.49], [0.01, 13.57, 23.79], [1.7, 15.24, 23.83], [0.03, 7.31, 46.61], [0.03, 5.58, 44.65], [1.72, 8.29, 44.75], [0.03, 9.28, 43.6], [1.72, 6.44, 43.47], [0.02, 7.4, 42.29], [1.72, 4.52, 42.34], [1.72, 8.29, 40.24], [0.03, 5.46, 40.24], [1.72, 6.42, 38.12], [0.03, 9.24, 38.12], [1.72, 4.52, 36.95], [0.03, 7.35, 36.95], [1.72, 8.27, 35.78], [0.03, 5.45, 35.78], [0.03, 9.23, 33.67], [1.72, 6.4, 33.67], [0.02, 7.28, 31.64], [1.71, 10.18, 31.59], [0.02, 5.4, 30.29], [1.71, 8.24, 30.46], [0.02, 9.11, 29.28], [1.71, 6.41, 29.17], [0.02, 7.44, 27.32], [0.03, 1.66, 46.61], [0.03, 16.87, 44.65], [1.72, 2.64, 44.75], [0.03, 3.63, 43.6], [1.72, 0.79, 43.47], [0.02, 1.76, 42.29], [1.72, 15.81, 42.34], [1.72, 2.64, 40.24], [0.03, 16.76, 40.24], [1.72, 0.77, 38.12], [0.03, 3.6, 38.12], [1.72, 15.82, 36.95], [0.03, 1.7, 36.95], [1.72, 2.62, 35.78], [0.03, 16.75, 35.78], [0.03, 3.58, 33.67], [1.72, 0.76, 33.67], [0.02, 1.63, 31.64], [1.71, 4.53, 31.58], [0.02, 16.7, 30.3], [1.71, 2.59, 30.45], [0.02, 3.46, 29.27], [1.71, 0.75, 29.17], [0.02, 1.75, 27.3], [0.03, 12.96, 46.61], [0.03, 11.22, 44.65], [1.72, 13.94, 44.75], [0.03, 14.93, 43.6], [1.72, 12.09, 43.47], [0.02, 13.05, 42.29], [1.72, 10.16, 42.34], [1.72, 13.94, 40.24], [0.03, 11.11, 40.24], [1.72, 12.07, 38.12], [0.03, 14.89, 38.12], [1.72, 10.17, 36.95], [0.03, 12.99, 36.95], [1.72, 13.92, 35.78], [0.03, 11.1, 35.78], [0.03, 14.88, 33.67], [1.72, 12.05, 33.67], [0.01, 12.93, 31.65], [1.71, 15.83, 31.58], [0.01, 11.05, 30.31], [1.71, 13.89, 30.46], [0.01, 14.75, 29.28], [1.71, 12.05, 29.18], [0.03, 13.04, 27.32]], "relaxed_positions_A": [[1.7, 1.69, 7.15], [3.39, 16.94, 7.18], [0.0, 16.94, 9.51], [1.69, 1.69, 9.52], [1.69, 1.69, 11.9], [0.0, 0.0, 11.9], [0.0, 0.0, 14.3], [1.69, 1.69, 14.3], [1.69, 1.69, 16.7], [0.0, 0.0, 16.7], [0.0, 0.0, 19.09], [1.69, 1.69, 19.09], [1.69, 1.69, 21.5], [0.0, 0.0, 21.5], [0.0, 16.93, 23.86], [1.7, 1.7, 23.86], [1.7, 5.08, 7.15], [3.39, 3.39, 7.18], [0.0, 3.39, 9.51], [1.69, 5.08, 9.52], [1.69, 5.08, 11.9], [0.0, 3.39, 11.9], [0.0, 3.39, 14.3], [1.69, 5.08, 14.3], [1.69, 5.08, 16.7], [0.0, 3.39, 16.7], [0.0, 3.39, 19.09], [1.69, 5.08, 19.09], [1.69, 5.08, 21.48], [0.0, 3.39, 21.5], [0.0, 3.4, 23.86], [1.7, 5.09, 23.8], [1.7, 8.47, 7.15], [3.39, 6.78, 7.18], [0.0, 6.78, 9.51], [1.69, 8.47, 9.52], [1.69, 8.47, 11.9], [0.0, 6.78, 11.9], [0.0, 6.78, 14.3], [1.69, 8.47, 14.3], [1.69, 8.47, 16.7], [0.0, 6.78, 16.7], [0.0, 6.78, 19.09], [1.69, 8.47, 19.09], [1.69, 8.48, 21.49], [0.0, 6.78, 21.49], [0.0, 6.77, 23.82], [1.7, 8.47, 23.84], [1.7, 11.86, 7.15], [3.39, 10.16, 7.18], [0.0, 10.17, 9.51], [1.69, 11.86, 9.52], [1.69, 11.86, 11.9], [0.0, 10.17, 11.9], [0.0, 10.17, 14.3], [1.69, 11.86, 14.3], [1.69, 11.86, 16.7], [0.0, 10.17, 16.7], [0.0, 10.17, 19.09], [1.69, 11.86, 19.09], [1.69, 11.86, 21.49], [0.0, 10.17, 21.51], [0.0, 10.17, 23.88], [1.69, 11.87, 23.83], [1.7, 15.25, 7.15], [3.39, 13.55, 7.18], [0.0, 13.56, 9.51], [1.69, 15.25, 9.52], [1.69, 15.25, 11.9], [0.0, 13.56, 11.9], [0.0, 13.56, 14.3], [1.69, 15.25, 14.3], [1.69, 15.25, 16.7], [0.0, 13.56, 16.7], [0.0, 13.56, 19.09], [1.69, 15.25, 19.09], [1.69, 15.26, 21.48], [0.0, 13.55, 21.49], [0.0, 13.56, 23.82], [1.69, 15.25, 23.81], [0.02, 7.31, 46.56], [0.02, 5.57, 44.6], [1.71, 8.29, 44.7], [0.02, 9.28, 43.55], [1.71, 6.44, 43.42], [0.01, 7.4, 42.24], [1.71, 4.51, 42.29], [1.71, 8.29, 40.18], [0.02, 5.46, 40.18], [1.71, 6.42, 38.07], [0.02, 9.24, 38.07], [1.71, 4.52, 36.9], [0.02, 7.34, 36.9], [1.71, 8.27, 35.73], [0.02, 5.45, 35.73], [0.02, 9.23, 33.62], [1.71, 6.4, 33.62], [0.02, 7.28, 31.54], [1.71, 10.18, 31.48], [0.02, 5.41, 30.27], [1.71, 8.25, 30.42], [0.02, 9.12, 29.24], [1.71, 6.41, 29.14], [0.02, 7.42, 27.35], [0.02, 1.66, 46.56], [0.02, 16.87, 44.6], [1.71, 2.64, 44.7], [0.02, 3.63, 43.55], [1.71, 0.79, 43.42], [0.01, 1.75, 42.24], [1.71, 15.81, 42.29], [1.71, 2.64, 40.18], [0.02, 16.76, 40.18], [1.71, 0.77, 38.07], [0.02, 3.59, 38.07], [1.71, 15.82, 36.9], [0.02, 1.7, 36.9], [1.71, 2.62, 35.73], [0.02, 16.74, 35.73], [0.02, 3.58, 33.62], [1.71, 0.75, 33.62], [0.02, 1.64, 31.53], [1.71, 4.53, 31.48], [0.02, 16.7, 30.27], [1.71, 2.6, 30.41], [0.02, 3.47, 29.24], [1.71, 0.75, 29.14], [0.02, 1.75, 27.34], [0.02, 12.96, 46.56], [0.02, 11.22, 44.6], [1.71, 13.94, 44.7], [0.02, 14.92, 43.55], [1.71, 12.09, 43.42], [0.01, 13.05, 42.24], [1.71, 10.16, 42.29], [1.71, 13.93, 40.18], [0.02, 11.11, 40.18], [1.71, 12.07, 38.07], [0.02, 14.89, 38.07], [1.71, 10.17, 36.9], [0.02, 12.99, 36.9], [1.71, 13.92, 35.73], [0.02, 11.1, 35.73], [0.02, 14.88, 33.62], [1.71, 12.05, 33.62], [0.02, 12.93, 31.54], [1.71, 15.83, 31.48], [0.02, 11.06, 30.28], [1.71, 13.9, 30.41], [0.02, 14.76, 29.25], [1.71, 12.05, 29.14], [0.02, 13.04, 27.35]], "largest_force_eV_per_A": 0.019}, "notes_on_the_results": {"warnings": ["In the slab of RbErO₂, the elements' potentials have shifted from the bulk's by amounts that differ by 0.32 eV, and their mean places its edges.", "Alone, the slab of RbErO₂ has states deep in its gap, as a face that isn't fully reconstructed does. Its bare levels, the dipole and the work may therefore be far from a real surface's, and so may the line-up where the crystals hardly bond."]}, "run_times": ["structure search with the learned potential PET-MAD and D3 (152 atoms): 164 s on 16 vCPUs (AMD EPYC).", "r²SCAN+rVV10 potentials and edges of a bulk crystal in our DFT code, 2 runs (2 to 4 atoms): 4 to 5 s each on 16 vCPUs (AMD EPYC).", "HSE06 band edges of a bulk crystal in our DFT code (2 atoms): 9 s on 16 vCPUs (AMD EPYC).", "HSE06 band edges of a bulk crystal in our DFT code (4 atoms): 30 s on 16 vCPUs (Intel Xeon).", "r²SCAN+rVV10 relaxation of a slab in our DFT code, 2 runs (72 to 152 atoms): 739 to 3,907 s each on 16 vCPUs (Intel Xeon).", "r²SCAN+rVV10 single point of a slab in our DFT code, 2 runs (72 to 152 atoms): 207 to 1,118 s each on 16 vCPUs (Intel Xeon).", "r²SCAN+rVV10 relaxation of a slab in our DFT code (80 atoms): 61 s on 16 vCPUs (AMD EPYC).", "r²SCAN+rVV10 single point of a slab in our DFT code (80 atoms): 86 s on 16 vCPUs (Intel Xeon)."]}